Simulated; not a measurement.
{"material": "Pm-3m RbGeI₃(100) on Pm-3m PbTiO₃(100)", "family": "junctions of semiconductors and insulators", "design": {"substrate": "PbTiO3 Pm-3m", "film": "RbGeI3", "fit": 1}, "method": "One abrupt interface between two stoichiometric slabs in vacuum, at 0 K, with the film strained to the substrate. Indices are on the axes of each space group's standard setting. Each crystal was relaxed beforehand in r²SCAN+rVV10 in VASP. The learned potential PET-MAD ranked its faces and endings, and with D3 chose the arrangement, and but for magnetic metals and some other magnets set the film's thinning and inner displacements and each slab's far face, which DFT holds as they are. r²SCAN+rVV10 in our DFT code (PAW, 480 eV, dipole correction) relaxed up to 6 Å on each side of the interface, and the same atoms of each slab alone, for up to three pairs of endings. The values are those of the pair with the highest work of separation less the cost of its two cuts, which is the potential's less what the bare slabs gain in DFT. Band edges are those of the unstrained bulk crystals in HSE06, plus any spin–orbit shift from r²SCAN in VASP, lined up by the atoms' potentials in each slab's middle, and followed to the interface along any field there.", "check_against_measurements": {"summary": "The valence offsets were compared with published measurements on 103 pairs, whatever face was measured, and the conduction offsets on 40, many of them derived from measured gaps. They were 0.91 and 0.93 eV off (root mean square). Half of the valence offsets were within 0.38 eV, but 19 missed by over 1 eV, and the worst by 3.9 eV. Sorted afterwards, those with a face that is said to be made neutral by a partly filled plane, or with a warning of a field, did no better than predicting no change, and those with a gap of over 6 eV were about 1.2 eV off. The work and the dipole are unchecked. About a fifth of the library was added after this comparison: most of its magnets, ordered alloys and semimetals, every crystal of over 24 atoms, and those with Pr, Nd or a noble gas.", "properties": {"valence offset": {"bar": "missed, with a mean error in a change of 0.92 eV, against a bar of 0.35 and 1.76 for predicting no change", "least_change_taken_as_resolved": "0.95 eV"}, "conduction offset": {"bar": "missed, with a mean error in a change of 0.70 eV, against a bar of 0.35 and 1.42 for predicting no change", "least_change_taken_as_resolved": "0.95 eV"}}}, "warnings": ["Nothing tests how far the two crystals would react in time, or whether this interface could be grown. Other faces, endings or oxygen contents can give very different values."], "caution": "Some of these results are doubtful; see the notes after them.", "substrate": {"formula": "PbTiO3", "space_group": "Pm-3m", "lattice_lengths_A": [3.93, 3.93, 3.93], "face": "(100)", "cells_in_the_ending": 1, "outer_planes_before_relaxing": "TiO₂, PbO at 2.0 Å", "on_the_relaxed_bare_face": "each element's outermost atom lies at a depth of 0.0 Å for O, 0.2 Å for Ti and 1.7 Å for Pb", "hse06_gap_eV": 2.71, "r2scan_rvv10_gap_without_spin_orbit_coupling_eV": 1.91, "spin_orbit_coupling_included": true, "bare_ionisation_energy_eV": 6.41, "bare_electron_affinity_eV": 3.7}, "film": {"formula": "RbGeI3", "space_group": "Pm-3m", "lattice_lengths_A": [5.826, 5.826, 5.826], "face": "(100)", "cells_in_the_ending": 2, "outer_planes_before_relaxing": "GeI₂, Rb₂I₂ at 2.9 Å", "on_the_relaxed_bare_face": "each element's outermost atom lies at a depth of 0.0 Å for I, 0.2 Å for Ge and 3.1 Å for Rb", "note": "The lattice lengths are the unstrained crystal's, and the bare levels the strained film's.", "hse06_gap_eV": 0.36, "r2scan_rvv10_gap_without_spin_orbit_coupling_eV": 0.33, "spin_orbit_coupling_included": true, "bare_ionisation_energy_eV": 4.92, "bare_electron_affinity_eV": 4.56}, "fit": "2 cells of RbGeI₃(100) on 4 of PbTiO₃(100), with [001] along [011], in 61.8 Å² and 140 atoms; the film is strained by −4.6% and −4.6% in the plane and +1.5% along its normal", "values": {"valence_offset_eV": 3.4, "conduction_offset_eV": 1.06, "work_of_separation_J_per_m2": 0.52, "shortest_distance_across_A": 1.95, "interface_dipole_eV": 1.91, "alignment": "a broken gap (type III), with the lower conduction edge in PbTiO₃ and the higher valence edge in RbGeI₃"}, "standard_errors": {"valence_offset_eV": 0.2, "conduction_offset_eV": 0.2, "interface_dipole_eV": 0.2}, "definitions": {"valence_offset_eV": "The film's valence edge less the substrate's.", "conduction_offset_eV": "The film's conduction edge less the substrate's.", "work_of_separation_J_per_m2": "The energy to part the interface into two relaxed slabs, with the film still strained.", "shortest_distance_across_A": "The shortest distance between an atom of the substrate and one of the film.", "interface_dipole_eV": "How far joining raises the film's levels against the substrate's, from where a common vacuum level puts them.", "standard_errors": "Rough allowances for tied endings, a field in a slab, charge in r²SCAN's bands or a semimetal's gap on the k-mesh. They aren't statistical, and leave out the method's own error."}, "search": ["the learned potential PET-MAD, with D3's dispersion, relaxed 32 placings of 2 pairs of endings, and has a work of separation of 0.59 J/m² for this one", "PbTiO₃ ends, before relaxing and in one cell of its face, in TiO₂, PbO at 2.0 Å", "RbGeI₃(100) is made neutral by a partly filled outer plane, and ends, before relaxing and in 2 cells of its face, in GeI₂, Rb₂I₂ at 2.9 Å"], "other_endings": ["in the same DFT with PbTiO₃ ending in PbO, TiO₂ at 2.0 Å, which ranks 0.09 J/m² behind: valence offset +3.14 eV, conduction offset +0.79 eV, dipole +2.75 eV and work of separation 0.40 J/m², with a bare ionisation energy of 5.30 eV for PbTiO₃ and Ge–O nearest across (its joined cell's furthest atom, of I, moved 2.90 Å; less sure, for charge in r²SCAN's own bands, a rearranged joined cell and the start of a reaction or of mixing)"], "bonding": "shortest distance across 1.95 Å (Ge–O, the film's atom first); contacts within 1.17 times their covalent radii and 0.7 Å of both atoms' shortest: Ge–O 3.2 per nm² at 1.95–2.03 Å, I–Ti 3.2 per nm² at 2.72–2.93 Å", "structure": {"cell_A": [[3.93, 3.93, 0.0], [-7.859, 7.859, 0.0], [0.0, 0.0, 57.6]], "symbols": "Pb O Ti O O Pb O Ti O O Pb O Ti O O Pb O Ti O O Pb O Ti O O Pb O Ti O O Pb O Ti O O Pb O Ti O O Pb O Ti O O Pb O Ti O O Pb O Ti O O Pb O Ti O O Pb O Ti O O Pb O Ti O O Pb O Ti O O Pb O Ti O O Pb O Ti O O Pb O Ti O O Pb O Ti O O Pb O Ti O O Ge I I Rb I Rb I Ge I I Ge I I Rb I Rb I Ge I I Ge I I Rb I Rb I Ge I I Ge I I Rb I Rb I Ge I I", "substrate_atoms": 100, "positions_from_the_learned_potential_A": [[-3.49, 3.98, 6.73], [-2.1, 5.89, 6.72], [-1.84, 5.92, 8.59], [-3.97, 5.86, 8.64], [-2.09, 3.92, 8.6], [-3.72, 3.96, 10.65], [-2.05, 5.88, 10.62], [-1.96, 5.89, 12.58], [-3.93, 5.89, 12.58], [-1.96, 3.93, 12.58], [-3.93, 3.93, 14.54], [-1.96, 5.89, 14.54], [-1.96, 5.89, 16.51], [-3.93, 5.89, 16.51], [-1.96, 3.93, 16.51], [-3.93, 3.93, 18.47], [-1.96, 5.89, 18.47], [-2.03, 5.87, 20.37], [-3.88, 5.86, 20.4], [-1.87, 3.94, 20.4], [-0.18, 7.86, 22.28], [-1.93, 5.84, 22.41], [-1.92, 5.77, 24.21], [-3.78, 6.11, 24.62], [-1.97, 3.92, 24.44], [-3.49, 7.91, 6.73], [-2.1, 9.82, 6.72], [-5.77, 5.92, 8.59], [-3.97, 9.79, 8.64], [-2.09, 7.85, 8.6], [-3.72, 7.89, 10.65], [-2.05, 9.81, 10.62], [-1.96, 9.82, 12.58], [-3.93, 9.82, 12.58], [-1.96, 7.86, 12.58], [-3.93, 7.86, 14.54], [-1.96, 9.82, 14.54], [-1.96, 9.82, 16.51], [-3.93, 9.82, 16.51], [-1.96, 7.86, 16.51], [-3.93, 7.86, 18.47], [-1.96, 9.82, 18.47], [-2.04, 9.83, 20.41], [-3.88, 9.88, 20.44], [-1.91, 7.88, 20.48], [-4.16, 7.89, 22.49], [-5.7, 5.99, 22.44], [-1.99, 9.66, 24.35], [-3.77, 9.91, 24.33], [-1.82, 7.87, 24.31], [-7.42, 7.91, 6.73], [1.83, 1.96, 6.72], [-5.77, 9.85, 8.59], [-0.04, 1.93, 8.64], [-6.02, 7.85, 8.6], [-7.65, 7.89, 10.65], [1.88, 1.95, 10.62], [1.96, 1.96, 12.58], [0.0, 1.96, 12.58], [-5.89, 7.86, 12.58], [0.0, 0.0, 14.54], [1.96, 1.96, 14.54], [1.96, 1.96, 16.51], [0.0, 1.96, 16.51], [-5.89, 7.86, 16.51], [0.0, 0.0, 18.47], [1.96, 1.96, 18.47], [1.91, 1.92, 20.44], [0.03, 1.98, 20.45], [-5.79, 7.88, 20.41], [-4.05, 11.64, 22.65], [-5.81, 9.8, 22.43], [1.75, 2.09, 24.44], [-0.02, 1.95, 24.33], [-5.61, 7.95, 24.56], [0.44, 3.98, 6.73], [1.83, 5.89, 6.72], [-1.84, 1.99, 8.59], [-0.04, 5.86, 8.64], [1.84, 3.92, 8.6], [0.21, 3.96, 10.65], [1.88, 5.88, 10.62], [-1.96, 1.96, 12.58], [0.0, 5.89, 12.58], [1.96, 3.93, 12.58], [0.0, 3.93, 14.54], [-1.96, 1.96, 14.54], [-1.96, 1.96, 16.51], [0.0, 5.89, 16.51], [1.96, 3.93, 16.51], [0.0, 3.93, 18.47], [-1.96, 1.96, 18.47], [1.91, 5.85, 20.37], [0.03, 5.95, 20.42], [1.96, 3.95, 20.46], [-0.07, 3.83, 22.29], [-1.99, 2.06, 22.39], [1.82, 5.94, 24.19], [0.01, 5.87, 24.45], [1.98, 3.96, 24.26], [-0.13, 4.27, 50.64], [-2.01, 6.16, 50.65], [-1.57, 1.73, 50.88], [-4.1, 4.27, 47.75], [0.03, 4.07, 47.84], [-0.06, 0.23, 47.5], [-4.12, 8.21, 47.78], [-0.12, 4.22, 44.81], [-2.09, 6.19, 44.81], [-2.09, 2.26, 44.81], [-4.05, 8.15, 44.81], [1.84, 2.26, 44.81], [-6.02, 6.19, 44.81], [-4.05, 4.22, 41.85], [-0.12, 4.22, 41.85], [-0.12, 0.29, 41.85], [-4.05, 8.15, 41.85], [-0.12, 4.22, 38.89], [-2.09, 6.19, 38.89], [-2.09, 2.26, 38.89], [-4.05, 8.15, 38.89], [1.84, 2.26, 38.89], [-6.02, 6.19, 38.89], [-4.05, 4.22, 35.94], [-0.12, 4.22, 35.94], [-0.12, 0.29, 35.94], [-4.05, 8.15, 35.94], [-0.12, 4.22, 32.98], [-2.09, 6.19, 32.98], [-2.09, 2.26, 32.98], [-4.05, 8.15, 32.98], [1.84, 2.26, 32.98], [-6.02, 6.19, 32.98], [-4.04, 4.21, 30.34], [-0.18, 4.28, 30.07], [-0.07, 0.23, 29.94], [-4.01, 8.1, 30.14], [-4.2, 7.66, 25.85], [1.85, 2.25, 27.19], [-5.74, 5.79, 27.28]], "relaxed_positions_A": [[-3.49, 3.98, 6.73], [-2.1, 5.89, 6.72], [-1.84, 5.92, 8.59], [-3.97, 5.86, 8.64], [-2.09, 3.92, 8.6], [-3.72, 3.96, 10.65], [-2.05, 5.88, 10.62], [-1.96, 5.89, 12.58], [-3.93, 5.89, 12.58], [-1.96, 3.93, 12.58], [-3.93, 3.93, 14.54], [-1.96, 5.89, 14.54], [-1.96, 5.89, 16.51], [-3.93, 5.89, 16.51], [-1.96, 3.93, 16.51], [-3.93, 3.93, 18.47], [-1.96, 5.89, 18.47], [-2.03, 5.85, 20.38], [-3.88, 5.89, 20.39], [-1.89, 3.95, 20.39], [-0.18, 7.86, 22.33], [-1.94, 5.85, 22.42], [-1.93, 5.79, 24.23], [-3.77, 6.09, 24.64], [-1.93, 3.92, 24.4], [-3.49, 7.91, 6.73], [-2.1, 9.82, 6.72], [-5.77, 5.92, 8.59], [-3.97, 9.79, 8.64], [-2.09, 7.85, 8.6], [-3.72, 7.89, 10.65], [-2.05, 9.81, 10.62], [-1.96, 9.82, 12.58], [-3.93, 9.82, 12.58], [-1.96, 7.86, 12.58], [-3.93, 7.86, 14.54], [-1.96, 9.82, 14.54], [-1.96, 9.82, 16.51], [-3.93, 9.82, 16.51], [-1.96, 7.86, 16.51], [-3.93, 7.86, 18.47], [-1.96, 9.82, 18.47], [-2.03, 9.82, 20.41], [-3.88, 9.87, 20.44], [-1.9, 7.88, 20.48], [-4.13, 7.89, 22.47], [-5.71, 6.0, 22.44], [-2.03, 9.68, 24.35], [-3.81, 9.92, 24.3], [-1.83, 7.88, 24.28], [-7.42, 7.91, 6.73], [1.83, 1.96, 6.72], [-5.77, 9.85, 8.59], [-0.04, 1.93, 8.64], [-6.02, 7.85, 8.6], [-7.65, 7.89, 10.65], [1.88, 1.95, 10.62], [1.96, 1.96, 12.58], [0.0, 1.96, 12.58], [-5.89, 7.86, 12.58], [0.0, 0.0, 14.54], [1.96, 1.96, 14.54], [1.96, 1.96, 16.51], [0.0, 1.96, 16.51], [-5.89, 7.86, 16.51], [0.0, 0.0, 18.47], [1.96, 1.96, 18.47], [1.9, 1.92, 20.46], [0.02, 1.98, 20.45], [-5.8, 7.87, 20.39], [-4.05, 11.69, 22.62], [-5.82, 9.78, 22.42], [1.79, 2.07, 24.46], [0.01, 1.93, 24.27], [-5.61, 7.92, 24.55], [0.44, 3.98, 6.73], [1.83, 5.89, 6.72], [-1.84, 1.99, 8.59], [-0.04, 5.86, 8.64], [1.84, 3.92, 8.6], [0.21, 3.96, 10.65], [1.88, 5.88, 10.62], [-1.96, 1.96, 12.58], [0.0, 5.89, 12.58], [1.96, 3.93, 12.58], [0.0, 3.93, 14.54], [-1.96, 1.96, 14.54], [-1.96, 1.96, 16.51], [0.0, 5.89, 16.51], [1.96, 3.93, 16.51], [0.0, 3.93, 18.47], [-1.96, 1.96, 18.47], [1.9, 5.85, 20.38], [0.03, 5.95, 20.42], [1.97, 3.95, 20.46], [-0.05, 3.82, 22.41], [-2.0, 2.06, 22.4], [1.83, 5.93, 24.21], [0.01, 5.9, 24.43], [1.97, 3.96, 24.22], [-0.12, 4.26, 50.66], [-2.0, 6.15, 50.67], [-1.55, 1.73, 50.9], [-4.08, 4.27, 47.77], [0.04, 4.06, 47.86], [-0.04, 0.22, 47.52], [-4.1, 8.21, 47.8], [-0.11, 4.22, 44.83], [-2.07, 6.18, 44.83], [-2.07, 2.25, 44.83], [-4.04, 8.14, 44.83], [1.86, 2.25, 44.83], [-6.0, 6.18, 44.83], [-4.04, 4.22, 41.87], [-0.11, 4.22, 41.87], [-0.11, 0.29, 41.87], [-4.04, 8.14, 41.87], [-0.11, 4.22, 38.91], [-2.07, 6.18, 38.91], [-2.07, 2.25, 38.91], [-4.04, 8.14, 38.91], [1.86, 2.25, 38.91], [-6.0, 6.18, 38.91], [-4.04, 4.22, 35.95], [-0.11, 4.22, 35.95], [-0.11, 0.29, 35.95], [-4.04, 8.14, 35.95], [-0.11, 4.22, 32.99], [-2.07, 6.18, 32.99], [-2.07, 2.25, 32.99], [-4.04, 8.14, 32.99], [1.86, 2.25, 32.99], [-6.0, 6.18, 32.99], [-4.03, 4.21, 30.42], [-0.16, 4.27, 30.02], [-0.07, 0.25, 30.16], [-4.0, 8.1, 30.09], [-4.23, 7.61, 25.89], [1.85, 2.27, 27.16], [-5.8, 5.82, 27.27]], "largest_force_eV_per_A": 0.026}, "notes_on_the_results": {"warnings": ["The slab of RbGeI₃ carries a field, by which its levels are put 0.18 eV higher at the interface than in its middle. The values are less sure for that.", "In the slab of RbGeI₃, the elements' potentials have shifted from the bulk's by amounts that differ by 0.32 eV, and their mean places its edges.", "RbGeI₃'s bare levels, and so the dipole, are those of its partly filled plane, and may be far from a real surface's. So may the line-up, where the crystals hardly bond.", "In r²SCAN's narrower gaps the two crystals' bands overlap, so charge that passes between them may make the offsets too small.", "The joined cell has rearranged, moving an atom of Ge in RbGeI₃ by 1.3 Å, and another search could end elsewhere."]}, "run_times": ["structure search with the learned potential PET-MAD and D3 (140 atoms): 564 s on 16 vCPUs (AMD EPYC).", "r²SCAN+rVV10 potentials and edges of a bulk crystal in our DFT code, 2 runs (5 atoms): 7 to 12 s each on 16 vCPUs (AMD EPYC, Intel Xeon).", "HSE06 band edges of a bulk crystal in our DFT code, 2 runs (5 atoms): 5 to 18 s each on 16 vCPUs (AMD EPYC).", "r²SCAN+rVV10 relaxation of a slab in our DFT code, 5 runs (40 to 140 atoms): 62 to 826 s each on 16 vCPUs (Intel Xeon).", "r²SCAN+rVV10 single point of a slab in our DFT code, 5 runs (40 to 140 atoms): 60 to 264 s each on 16 vCPUs (Intel Xeon)."]}